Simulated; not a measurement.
{"formula": "La2RhIn", "space_group": "Pnma", "property": "Bader charges", "method": {"name": "r²SCAN, with Bader's analysis of the density", "program": "our DFT code", "known_error": "In our tests on over 100 crystals, our DFT code's and VASP's mean charges of an element differed by 0.01 e in the median, and by about 0.3 e at most, in perchlorates, where our DFT code's match a calculation with all the electrons."}, "notes": ["A Bader charge is not an oxidation state: in a salt it's usually smaller, and in an alloy it also counts how the atoms share the space.", "Our own script averages the atoms' charges, and gives any maximum of the density on a bond between two like atoms of a non-metal or metalloid to those atoms.", "Electrons between the atoms, as in an electride, count as an atom's unless the density has a maximum there."], "values": {"mean_charges_e": {"La": 1.24, "Rh": -1.59, "In": -0.89}, "mean_basin_volumes_Å3": {"La": 25.8, "Rh": 28.4, "In": 33.9}}, "structure": {"cell": {"a": 7.7, "b": 7.647, "c": 7.739}, "sites": [["La", "8d", 0.1721, -0.0017, 0.1762], ["Rh", "4c", 0.13, 0.25, 0.867], ["In", "4c", 0.4962, 0.25, 0.9926]], "relaxed_in": "r²SCAN", "starting_structure": "a guess, made by putting other elements into another crystal's structure, and relaxing or resizing it with learned potentials"}, "ground_state": {"method": "r²SCAN", "program": "our DFT code", "energy_above_hull_meV_per_atom": 5, "magnetic_order": "none"}, "run_times": {"this_property": ["Our DFT code, r²SCAN single point with Bader charges (16 atoms, 200 k-points): 23 s on 16 vCPUs (AMD EPYC)."]}}